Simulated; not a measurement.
{"formula": "Sr2VN3", "space_group": "Cmce", "property": "orbital make-up of the electronic states", "method": {"name": "r²SCAN, with Löwdin's projections of the states", "program": "our DFT code", "known_error": "In our tests on 61 crystals, our DFT code and VASP agreed within 0.05 eV on a centre and 1 point on a share nine times in ten, but another choice of orbitals often changes a share by 10 to 60% of itself, and typically moves a centre by 0.1 eV, or by 0.3 for an early metal's d and 0.7 for a metal's p."}, "notes": ["Our DFT code projects the states on free atoms' orbitals, made orthogonal by Löwdin's method, and our own script averages over energy, so counts and shares are approximate.", "A shell's centre is the mean energy of the middle 80% of its filled states, over all its element's atoms, and its marks are the means around their 10% and 90% points. Its count includes its share of the bonds, so a formally empty shell has one too.", "What a shell has below the lowest energy that is counted, as in the 2s bands of N, O and F, is left out, so its count can be short.", "Energies are from the valence-band top, and states are counted down to −12 eV. A shell may have gaps between its marks, so its centre is a mean and needn't be a level. Weight in a distant band can pull a mark far out, and the centre too.", "The shares of the highest filled and the lowest empty state are means over any states that are degenerate with them. Those within 0.3 eV can differ, since a flatter band nearby can outweigh that state.", "The rest of the states lies in shells that aren't named, such as most elements' outer s, or in no orbital, as between the atoms. Most metals' empty p shells aren't projected on, so their neighbours' counts and shares take in part of that weight.", "The empty d shell of Sr is projected on for the shares, and not for the counts.", "The d shell of Sr is wide enough to take in part of the neighbours' states, so its weight in the filled states can be too high.", "The remaining notes are on the crystal's structure and ground state.", "The gap in r²SCAN is typically 20 to 30% too narrow, by our tests."], "structure": {"cell": {"a": 5.702, "b": 11.004, "c": 12.299}, "sites": [["Sr", "8f", 0, 0.0532, 0.1456], ["Sr", "8f", 0, 0.1391, 0.5775], ["V", "8f", 0, 0.2475, 0.3363], ["N", "8e", 0.25, 0.2872, 0.25], ["N", "8f", 0, 0.0893, 0.3664], ["N", "8f", 0, 0.1605, 0.9536]], "relaxed_in": "r²SCAN", "starting_structure": "a guess, made by putting other elements into another crystal's structure, and relaxing or resizing it with learned potentials"}, "values": {"filled_shells": {"V 3d": {"electrons_per_atom": 3.2, "centre_eV": -2.74, "lower_mark_eV": -3.6, "upper_mark_eV": -1.6}, "N 2p": {"electrons_per_atom": 4.4, "centre_eV": -1.91, "lower_mark_eV": -3.5, "upper_mark_eV": -0.5}}, "shares_within_0.3_eV_of_the_valence_band_top_percent": {"N 2p": 90, "Sr 4d": 6, "V 3d": 2, "the rest": 3}, "shares_within_0.3_eV_of_the_conduction_band_bottom_percent": {"V 3d": 70, "N 2p": 14, "Sr 4d": 11, "the rest": 5}, "shares_of_the_highest_filled_state_percent": {"N 2p": 94, "V 3d": 2, "Sr 4d": 2, "the rest": 2}, "shares_of_the_lowest_empty_state_percent": {"V 3d": 72, "Sr 4d": 14, "N 2p": 9, "the rest": 5}}, "ground_state": {"method": "r²SCAN", "program": "our DFT code", "energy_above_hull_meV_per_atom": 0, "magnetic_order": "none"}, "run_times": {"this_property": ["Our DFT code, r²SCAN single point with density of states, 2 runs (24 atoms, 75 k-points, 605-point k-mesh for the density of states): 42 to 43 s each on 16 vCPUs (AMD EPYC).", "Of these, the runs added for the analysis of the shells (methods run: r²SCAN) used 11 vCPU-minutes.", "Of these, the runs added for the analysis of the band edges (methods run: r²SCAN) used 11 vCPU-minutes.", "A calculation may also rest on runs that weren't added for it."]}}